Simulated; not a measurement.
{"series": "Ordered monolayers: R–NH₂ → RNH₂*; bare anatase TiO₂(101); 5.17 molecules per nm²", "what_changes": "the tail", "about": "These values are gathered from the members' own records, and the series may have further members that aren't given here. A pair of members is compared in the methods that have both. The methods disagree on it if two put it in opposite orders, each by more than any stated margin, and it's otherwise too close to tell if one is within that margin. Signs are counted likewise. A percentage is null where the mean size is within the margin. Agreement between methods doesn't show that they're right.", "quantities": [{"quantity": "the energy of the equation, per molecule, in eV", "methods_and_checks": ["Plane-wave PAW DFT in VASP 6.6.1, at 0 K with no vibrations. rev-vdW-DF2 relaxed the structures, and r²SCAN+rVV10, optB88-vdW and BEEF-vdW are single points on those. These calculations missed our marks against measured monolayers, as their changes of work function are off by 69 to 87%, mostly too negative, and their energies are unchecked. A second, harder search of 55 random layers found a packing over 0.1 eV lower for 3 of them, by up to 0.3 eV (16%). It moved their changes of work function, which depend strongly on the packing, by about 0.14 eV (12%) on average, and by up to 1.6 eV."], "members": [{"member": "R = butyl", "rev-vdW-DF2": -1.36, "r²SCAN+rVV10": -1.48, "optB88-vdW": -1.58, "BEEF-vdW": -1.02}, {"member": "R = phenyl", "rev-vdW-DF2": -1.0, "r²SCAN+rVV10": -1.17, "optB88-vdW": -1.24, "BEEF-vdW": -0.48}, {"member": "R = dodecyl", "rev-vdW-DF2": -2.01, "r²SCAN+rVV10": -2.12, "optB88-vdW": -2.51, "BEEF-vdW": -1.51}, {"member": "R = octadecyl", "rev-vdW-DF2": -2.53, "r²SCAN+rVV10": -2.65, "optB88-vdW": -3.24, "BEEF-vdW": -1.91}], "agreement": {"margin": 0.1, "all methods": {"on_each_member's_sign": {"agree": 4, "disagree": 0}, "on_each_pair's_order": {"agree": 6, "disagree": 0}}, "r²SCAN+rVV10 against rev-vdW-DF2": {"on_each_member's_sign": {"agree": 4, "disagree": 0}, "on_each_pair's_order": {"agree": 6, "disagree": 0}, "mean_difference": -0.13, "mean_absolute_difference_as_percent_of_the_mean_size": 7.5, "mean_absolute_difference_in_changes_between_members_as_percent_of_their_mean_size": 3.4}, "optB88-vdW against rev-vdW-DF2": {"on_each_member's_sign": {"agree": 4, "disagree": 0}, "on_each_pair's_order": {"agree": 6, "disagree": 0}, "mean_difference": -0.418, "mean_absolute_difference_as_percent_of_the_mean_size": 24.2, "mean_absolute_difference_in_changes_between_members_as_percent_of_their_mean_size": 33.0}, "BEEF-vdW against rev-vdW-DF2": {"on_each_member's_sign": {"agree": 4, "disagree": 0}, "on_each_pair's_order": {"agree": 6, "disagree": 0}, "mean_difference": 0.495, "mean_absolute_difference_as_percent_of_the_mean_size": 28.7, "mean_absolute_difference_in_changes_between_members_as_percent_of_their_mean_size": 16.4}}}, {"quantity": "the change of work function, in eV", "methods_and_checks": ["Plane-wave PAW DFT in VASP 6.6.1, at 0 K with no vibrations. rev-vdW-DF2 relaxed the structures, and r²SCAN+rVV10, optB88-vdW and BEEF-vdW are single points on those. These calculations missed our marks against measured monolayers, as their changes of work function are off by 69 to 87%, mostly too negative, and their energies are unchecked. A second, harder search of 55 random layers found a packing over 0.1 eV lower for 3 of them, by up to 0.3 eV (16%). It moved their changes of work function, which depend strongly on the packing, by about 0.14 eV (12%) on average, and by up to 1.6 eV."], "members": [{"member": "R = butyl", "rev-vdW-DF2": -2.91, "r²SCAN+rVV10": -2.94, "optB88-vdW": -2.92, "BEEF-vdW": -2.89}, {"member": "R = phenyl", "rev-vdW-DF2": -2.34, "r²SCAN+rVV10": -2.37, "optB88-vdW": -2.35, "BEEF-vdW": -2.34}, {"member": "R = dodecyl", "rev-vdW-DF2": -2.89, "r²SCAN+rVV10": -2.92, "optB88-vdW": -2.9, "BEEF-vdW": -2.87}, {"member": "R = octadecyl", "rev-vdW-DF2": -2.89, "r²SCAN+rVV10": -2.92, "optB88-vdW": -2.9, "BEEF-vdW": -2.87}], "agreement": {"margin": 0.3, "all methods": {"on_each_member's_sign": {"agree": 4, "disagree": 0}, "on_each_pair's_order": {"agree": 3, "disagree": 0, "too_close_to_tell": 3}}, "r²SCAN+rVV10 against rev-vdW-DF2": {"on_each_member's_sign": {"agree": 4, "disagree": 0}, "on_each_pair's_order": {"agree": 3, "disagree": 0, "too_close_to_tell": 3}, "mean_difference": -0.03, "mean_absolute_difference_as_percent_of_the_mean_size": 1.1, "mean_absolute_difference_in_changes_between_members_as_percent_of_their_mean_size": null}, "optB88-vdW against rev-vdW-DF2": {"on_each_member's_sign": {"agree": 4, "disagree": 0}, "on_each_pair's_order": {"agree": 3, "disagree": 0, "too_close_to_tell": 3}, "mean_difference": -0.01, "mean_absolute_difference_as_percent_of_the_mean_size": 0.4, "mean_absolute_difference_in_changes_between_members_as_percent_of_their_mean_size": null}, "BEEF-vdW against rev-vdW-DF2": {"on_each_member's_sign": {"agree": 4, "disagree": 0}, "on_each_pair's_order": {"agree": 3, "disagree": 0, "too_close_to_tell": 3}, "mean_difference": 0.015, "mean_absolute_difference_as_percent_of_the_mean_size": 0.5, "mean_absolute_difference_in_changes_between_members_as_percent_of_their_mean_size": null}}}]}